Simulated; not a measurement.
{"material": "Fm-3m NbC(100) on I4/mmm CsAuCl₃(001)", "family": "metals on semiconductors and insulators", "design": {"substrate": "CsAuCl3", "film": "NbC", "fit": 1}, "method": "One abrupt interface between two stoichiometric slabs in vacuum, at 0 K, with the film strained to the substrate. Indices are on the axes of each space group's standard setting. Each crystal was relaxed beforehand in r²SCAN+rVV10 in VASP. The learned potential PET-MAD ranked its faces and endings, and with D3 chose the arrangement, and but for magnetic metals and some other magnets set the film's thinning and inner displacements and each slab's far face, which DFT holds as they are. r²SCAN+rVV10 in our DFT code (PAW, 480 eV, dipole correction) relaxed up to 6 Å on each side of the interface, and the same atoms of each slab alone, for up to three pairs of endings. The values are those of the pair with the highest work of separation less the cost of its two cuts, which is the potential's less what the bare slabs gain in DFT. Band edges are those of the unstrained bulk crystals in HSE06, plus any spin–orbit shift from r²SCAN in VASP, lined up by the atoms' potentials in each slab's middle, and followed to the interface along any field there.", "check_against_measurements": {"summary": "The barriers were compared with published measurements on 249 pairs, whatever face was measured and with a pair's two barriers related by its measured gap, and were 0.45 eV off for electrons and 0.53 for holes (root mean square), with the largest misses on wide gaps. Their differences between two substrates under one metal beat predicting none, though for electrons only narrowly without the gaps of over 5 eV, but those between two metals on one substrate didn't: they were 0.44 eV off against 0.38, though 70% of those measured at 0.2 eV or more had the right sign. The works were compared with those of 62 pairs, mostly from liquid drops on ceramics or glass and then raised by 28% (the median by which the solid metals' calculated surface energies exceed their liquids' measured surface tensions), and were 0.76 J/m² too high on average, most of all on nitrides, SiC and diamond, and their differences were worse than predicting none (1.04 against 0.54 J/m²). The dipole is unchecked. Where two metals' barriers were calculated to differ by 0.65 eV or more, the measured difference was typically a third of that, so a ranking of metals is the calculation's, and may not hold in real contacts. The 25 electron barriers that were calculated at 0.6 eV or less, with 1.5 eV or more for holes, were 0.5 eV too low on average. About a fifth of the library was added after this comparison: most of its magnets, ordered alloys and semimetals, every crystal of over 24 atoms, and those with Pr, Nd or a noble gas. Eleven electron barriers with those metals, seven of them Cr's, were then 0.77 eV off, or 0.43 without Cr on BN, which was 2.2 eV too low. Three more were stopped unfinished.", "properties": {"electron barrier": {"bar": "missed, with an error in a change of substrate of 0.63 eV, against a bar of 0.40 and 1.31 for predicting no change", "least_change_taken_as_resolved": "0.65 eV"}, "hole barrier": {"bar": "missed, with an error in a change of substrate of 0.80 eV, against a bar of 0.40 and 1.71 for predicting no change", "least_change_taken_as_resolved": "0.8 eV"}}, "failed": {"a barrier's change between two metals on one substrate": "an error of 0.44 eV, against a bar of 0.40 and 0.38 for predicting no change", "work of separation": "an error in a change of 1.04 J/m², against a bar of 0.45 and 0.54 for predicting no change"}}, "warnings": ["Nothing tests how far the two crystals would react in time, or whether this interface could be grown. Other faces, endings or oxygen contents can give very different values."], "caution": "Some of these results are doubtful; see the notes after them.", "substrate": {"formula": "CsAuCl3", "space_group": "I4/mmm", "lattice_lengths_A": [7.327, 7.327, 10.779], "face": "(001)", "cells_in_the_ending": 1, "outer_planes_before_relaxing": "Cs, Cl at 0.4 Å, Au₂Cl₄ at 2.7 Å (the cut goes through a plane of Cs₂, and leaves it partly filled, with Cs)", "on_the_relaxed_bare_face": "each element's outermost atom lies at a depth of 0.0 Å for Cl, 0.2 Å for Cs and 2.3 Å for Au", "hse06_gap_eV": 0.84, "r2scan_rvv10_gap_without_spin_orbit_coupling_eV": 0.47, "spin_orbit_coupling_included": true, "bare_ionisation_energy_eV": 5.01, "bare_electron_affinity_eV": 4.17}, "film": {"formula": "NbC", "space_group": "Fm-3m", "lattice_lengths_A": [4.475, 4.475, 4.475], "face": "(100)", "cells_in_the_ending": 1, "outer_planes_before_relaxing": "NbC, NbC at 2.2 Å", "on_the_relaxed_bare_face": "each element's outermost atom lies at a depth of 0.0 Å for C and 0.1 Å for Nb", "note": "The lattice lengths are the unstrained crystal's, and the bare levels the strained film's.", "bare_work_function_eV": 3.78}, "fit": "5 cells of NbC(100) on 1 of CsAuCl₃(001), with [031] along [100], in 53.7 Å² and 110 atoms; the film is strained by +3.5% and +3.5% in the plane and −1.1% along its normal", "values": {"electron_barrier_eV": -0.01, "hole_barrier_eV": 0.85, "work_of_separation_J_per_m2": 0.32, "shortest_distance_across_A": 2.75, "interface_dipole_eV": -0.38}, "standard_errors": {"electron_barrier_eV": 0.2, "hole_barrier_eV": 0.2, "interface_dipole_eV": 0.2}, "definitions": {"electron_barrier_eV": "The substrate's conduction edge less the Fermi level.", "hole_barrier_eV": "The Fermi level less the substrate's valence edge.", "work_of_separation_J_per_m2": "The energy to part the interface into two relaxed slabs, with the film still strained.", "shortest_distance_across_A": "The shortest distance between an atom of the substrate and one of the film.", "interface_dipole_eV": "How far joining raises the film's levels against the substrate's, from where a common vacuum level puts them.", "standard_errors": "Rough allowances for tied endings, a field in a slab, charge in r²SCAN's bands or a semimetal's gap on the k-mesh. They aren't statistical, and leave out the method's own error."}, "search": ["the learned potential PET-MAD, with D3's dispersion, relaxed 32 placings, and has a work of separation of 0.30 J/m² for this one", "CsAuCl₃ ends, before relaxing and in one cell of its face, in Cs, Cl at 0.4 Å, Au₂Cl₄ at 2.7 Å (the cut goes through a plane of Cs₂, and leaves it partly filled, with Cs)", "NbC ends, before relaxing and in one cell of its face, in NbC, NbC at 2.2 Å"], "other_endings": [], "bonding": "shortest distance across 2.75 Å (Nb–Cl, the film's atom first); contacts within 1.17 times their covalent radii and 0.7 Å of both atoms' shortest: Nb–Cl 1.9 per nm² at 2.75 Å, C–Cs 3.7 per nm² at 3.62 Å, Nb–Cs 3.7 per nm² at 3.76–3.79 Å", "structure": {"cell_A": [[7.327, 0.0, 0.0], [0.0, 7.327, 0.0], [0.0, 0.0, 53.76]], "symbols": "Cs Cl Au Au Cl Cl Cl Cl Cl Cs Cs Cl Au Au Cl Cl Cl Cl Cl Cs Cs Cl Au Au Cl Cl Cl Cl Cl Cs Cs Cl Au Au Cl Cl Cl Cl Cl Cs Cs Cl Au Au Cl Cl Cl Cl Cl Cs Nb C Nb C Nb C Nb C Nb C Nb C Nb C Nb C Nb C Nb C Nb C Nb C Nb C Nb C Nb C Nb C Nb C Nb C Nb C Nb C Nb C Nb C Nb C Nb C Nb C Nb C Nb C Nb C Nb C Nb C", "substrate_atoms": 50, "positions_from_the_learned_potential_A": [[3.67, 7.32, 6.95], [0.0, 7.33, 6.74], [0.01, 7.33, 9.05], [3.67, 3.66, 9.18], [5.33, 5.32, 9.2], [2.01, 2.0, 9.2], [2.0, 5.32, 9.19], [5.33, 2.0, 9.2], [0.01, 7.32, 11.38], [0.0, 3.66, 11.84], [3.67, 7.32, 11.9], [3.66, 3.66, 12.25], [3.66, 3.66, 14.56], [0.0, 0.0, 14.56], [1.66, 1.66, 14.56], [5.66, 5.66, 14.56], [5.66, 1.66, 14.56], [1.66, 5.66, 14.56], [3.66, 3.66, 16.87], [3.66, 0.0, 17.26], [0.0, 3.66, 17.26], [7.33, 7.33, 17.64], [0.0, 0.0, 19.95], [3.66, 3.66, 19.95], [5.33, 5.33, 19.95], [2.0, 2.0, 19.95], [2.0, 5.33, 19.95], [5.33, 2.0, 19.95], [0.0, 0.0, 22.26], [0.0, 3.66, 22.65], [3.66, 0.0, 22.65], [3.66, 3.66, 23.03], [3.66, 3.66, 25.34], [0.0, 0.0, 25.34], [1.66, 1.66, 25.34], [5.66, 5.66, 25.34], [5.66, 1.66, 25.34], [1.66, 5.66, 25.34], [3.66, 3.66, 27.65], [3.65, 0.0, 27.95], [7.32, 3.68, 28.02], [7.3, 0.02, 28.54], [7.3, 0.02, 30.86], [3.64, 3.68, 30.72], [5.33, 5.32, 30.68], [1.94, 2.04, 30.67], [1.95, 5.32, 30.66], [5.33, 2.04, 30.67], [7.3, 7.31, 33.27], [3.63, 0.02, 32.64], [3.62, 3.72, 46.83], [4.35, 5.91, 47.02], [4.35, 5.91, 44.74], [3.62, 3.71, 44.8], [3.62, 3.71, 42.56], [4.35, 5.91, 42.56], [4.35, 5.91, 40.33], [3.62, 3.71, 40.37], [3.62, 3.71, 38.19], [4.34, 5.91, 38.12], [4.33, 5.89, 36.1], [3.62, 3.71, 35.88], [5.08, 0.79, 46.83], [5.82, 2.98, 47.02], [5.82, 2.98, 44.74], [5.08, 0.78, 44.8], [5.08, 0.78, 42.56], [5.81, 2.98, 42.56], [5.82, 2.98, 40.33], [5.08, 0.78, 40.36], [5.13, 0.76, 38.17], [5.82, 2.99, 38.11], [5.82, 3.01, 36.08], [5.08, 0.79, 35.87], [0.69, 2.25, 46.83], [1.42, 4.44, 47.02], [1.42, 4.45, 44.74], [0.69, 2.25, 44.8], [0.69, 2.25, 42.56], [1.42, 4.45, 42.56], [1.42, 4.45, 40.33], [0.69, 2.25, 40.36], [0.67, 2.21, 38.16], [1.42, 4.43, 38.11], [1.43, 4.42, 36.07], [0.7, 2.26, 35.88], [2.15, 6.65, 46.83], [2.89, 1.51, 47.02], [2.89, 1.52, 44.74], [2.15, 6.64, 44.8], [2.15, 6.64, 42.56], [2.88, 1.51, 42.56], [2.89, 1.53, 40.33], [2.16, 6.64, 40.36], [2.1, 6.66, 38.16], [2.9, 1.51, 38.12], [2.92, 1.54, 36.1], [2.17, 6.63, 35.88], [6.55, 5.18, 46.83], [7.28, 0.05, 47.02], [7.28, 0.05, 44.74], [6.55, 5.18, 44.8], [6.55, 5.18, 42.56], [7.28, 0.05, 42.56], [7.29, 0.06, 40.32], [6.55, 5.17, 40.36], [6.57, 5.22, 38.16], [7.28, 0.05, 38.08], [7.28, 0.06, 35.97], [6.54, 5.15, 35.88]], "relaxed_positions_A": [[3.67, 7.32, 6.95], [0.0, 7.33, 6.74], [0.01, 7.33, 9.05], [3.67, 3.66, 9.18], [5.33, 5.32, 9.2], [2.01, 2.0, 9.2], [2.0, 5.32, 9.19], [5.33, 2.0, 9.2], [0.01, 7.32, 11.38], [0.0, 3.66, 11.84], [3.67, 7.32, 11.9], [3.66, 3.66, 12.25], [3.66, 3.66, 14.56], [0.0, 0.0, 14.56], [1.66, 1.66, 14.56], [5.66, 5.66, 14.56], [5.66, 1.66, 14.56], [1.66, 5.66, 14.56], [3.66, 3.66, 16.87], [3.66, 0.0, 17.26], [0.0, 3.66, 17.26], [7.33, 7.33, 17.64], [0.0, 0.0, 19.95], [3.66, 3.66, 19.95], [5.33, 5.33, 19.95], [2.0, 2.0, 19.95], [2.0, 5.33, 19.95], [5.33, 2.0, 19.95], [0.0, 0.0, 22.26], [0.0, 3.66, 22.65], [3.66, 0.0, 22.65], [3.66, 3.66, 23.03], [3.66, 3.66, 25.34], [0.0, 0.0, 25.34], [1.66, 1.66, 25.34], [5.66, 5.66, 25.34], [5.66, 1.66, 25.34], [1.66, 5.66, 25.34], [3.66, 3.66, 27.65], [3.65, 0.01, 27.95], [7.32, 3.67, 28.01], [7.31, 0.02, 28.51], [7.3, 0.02, 30.84], [3.64, 3.68, 30.68], [5.33, 5.32, 30.65], [1.96, 2.03, 30.65], [1.95, 5.31, 30.64], [5.34, 2.04, 30.65], [7.3, 7.33, 33.22], [3.64, 0.01, 32.67], [3.62, 3.71, 46.82], [4.36, 5.91, 47.01], [4.36, 5.91, 44.73], [3.62, 3.71, 44.79], [3.62, 3.71, 42.55], [4.35, 5.91, 42.55], [4.36, 5.91, 40.33], [3.62, 3.71, 40.36], [3.62, 3.71, 38.17], [4.35, 5.91, 38.11], [4.34, 5.9, 36.07], [3.62, 3.71, 35.91], [5.09, 0.78, 46.82], [5.82, 2.98, 47.01], [5.82, 2.98, 44.73], [5.09, 0.78, 44.79], [5.09, 0.78, 42.55], [5.82, 2.98, 42.55], [5.82, 2.97, 40.32], [5.08, 0.78, 40.36], [5.13, 0.75, 38.15], [5.82, 2.98, 38.09], [5.82, 3.0, 36.05], [5.07, 0.79, 35.91], [0.69, 2.25, 46.82], [1.43, 4.44, 47.01], [1.42, 4.44, 44.73], [0.69, 2.24, 44.79], [0.69, 2.24, 42.55], [1.42, 4.44, 42.55], [1.42, 4.45, 40.32], [0.69, 2.25, 40.36], [0.66, 2.21, 38.15], [1.42, 4.44, 38.09], [1.42, 4.42, 36.05], [0.7, 2.27, 35.91], [2.16, 6.64, 46.82], [2.89, 1.51, 47.01], [2.89, 1.51, 44.73], [2.16, 6.64, 44.79], [2.16, 6.64, 42.55], [2.89, 1.51, 42.55], [2.88, 1.51, 40.33], [2.16, 6.64, 40.36], [2.11, 6.67, 38.15], [2.89, 1.51, 38.1], [2.91, 1.52, 36.07], [2.18, 6.63, 35.91], [6.55, 5.18, 46.82], [7.29, 0.05, 47.01], [7.29, 0.05, 44.73], [6.55, 5.18, 44.79], [6.55, 5.18, 42.55], [7.28, 0.05, 42.55], [7.28, 0.05, 40.32], [6.55, 5.17, 40.36], [6.59, 5.21, 38.16], [7.28, 0.05, 38.09], [7.28, 0.05, 35.97], [6.54, 5.15, 35.92]], "largest_force_eV_per_A": 0.029}, "notes_on_the_results": {"known_limit": "Against measurements of liquid metals on crystals with a gap, this method's works of separation did worse than predicting no change. They are those of ideal, clean faces, and can be many times the measured ones, above all on diamond, SiC and nitrides. Our DFT code often warns that a k-mesh, which is shifted off Γ, lacks the crystal's symmetry. For 107 bulk crystals with that warning, the HSE06 gaps were within 0.1 eV of VASP's. Its effect on the slabs is untested. ", "warnings": ["CsAuCl₃'s bare levels, and so the dipole, are those of its partly filled plane, and may be far from a real surface's. So may the line-up, where the crystals hardly bond.", "The Fermi level has reached r²SCAN's own conduction band, whose carriers hold it back, so the barriers are less sure. The edges are read just behind the relaxed atoms.", "A negative barrier's size isn't reliable, since the edges were corrected after the charge had settled, and the k-mesh misses the band's extremum. It means that there is little or no barrier, and that the other is about the gap."]}, "run_times": ["structure search with the learned potential PET-MAD and D3 (110 atoms): 111 s on 16 vCPUs (Intel Xeon).", "r²SCAN+rVV10 potentials and edges of a bulk crystal in our DFT code (10 atoms): 8 s on 16 vCPUs (AMD EPYC).", "HSE06 band edges of a bulk crystal in our DFT code (10 atoms): 12 s on 16 vCPUs (AMD EPYC).", "r²SCAN+rVV10 relaxation of a slab in our DFT code, 3 runs (50 to 110 atoms): 26 to 317 s each on 16 vCPUs (AMD EPYC).", "r²SCAN+rVV10 single point of a slab in our DFT code, 3 runs (50 to 110 atoms): 22 to 207 s each on 16 vCPUs (AMD EPYC, Intel Xeon)."]}